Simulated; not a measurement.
{"property": "nucleation of a metal on a surface: a small cluster, flat against heaped", "metal": "Ti", "atoms": 5, "substrate": "TiN(111), with a full layer of O in the places of the next N", "series": ["Ti clusters on TiN(111), with a full layer of O in the places of the next N, by the number of atoms", "Clusters of 5 atoms on TiN(111), with a full layer of O in the places of the next N, by the metal", "Clusters of 5 Ti atoms, by the substrate"], "slab": "The slab was cut from the bulk crystal, with 7 atomic layers, of which 4 are Ti. The lowest 3 are held at the bulk's places. A held layer of O covers its back. Its cell has 108 atoms. The full, ordered layer is an idealised ending.", "method": "Plane-wave PAW DFT, with a dipole correction, a 3×3 k-mesh and 0.15 eV of Gaussian smearing, from which the energies are extrapolated to none. r²SCAN+rVV10 (cutoff 570 eV) chose the structures. RPBE (510 eV) and PBEsol (510 eV) relaxed those again wherever they give a value, with no wider search. All are on r²SCAN+rVV10's lattice. In the DFT code each final energy had a search for lower electronic states with collinear spins, which doesn't try every magnetic order. There is no spin–orbit, zero-point or thermal term, and no vibrations were calculated. The free atom is in each method's lowest state, which needn't be the real atom's.", "search": "The learned potentials PET-MAD-S v1.6.0 and PET-OMat-S v1.0.0 (with D3) and a third one relaxed 470 random, grown and altered starts, and any that split or came within 4.3 Å of its periodic image was dropped. r²SCAN+rVV10 at 450 eV on a 2×2 k-mesh shifted off Γ began to relax 23 of their low structures, and went on with 9, of which 4 had the full settings. A potential also chose some of the relaxations' steps, but every structure here ends on DFT's own forces (at most 0.06 eV/Å, or 0.08 in the other relaxed methods).", "definitions": "A cluster is heaped if an atom sits on top of others, or stands over 1.2 Å above one and clearly further from the slab, so an upright one counts. Any other is called flat, and can be tilted, puckered or even three-dimensional. Either may be a saddle. One under which a bond of the slab has parted counts apart, as reacted. Reactions, alloying and defects weren't searched for. But for their difference, the energies are of the lower of flat and heaped, and a positive binding is a gain.", "known_errors": "This method missed our own marks against measurements. In r²SCAN+rVV10, dimers' binding on metals had a median error of 47% (0.09 eV; always guessing the measured median gives 34%), too strong in 6 of 14, with the right sign in 10 of 11 changes over 0.1 eV. Lone atoms' binding, nearly all on metals, had a median error of 26% (0.53 eV; always guessing the measured median gives 15%), too strong in 21 of 26, with the right sign in 48 of 62 changes over 0.1 eV. Whether the flat cluster of six is the lower gave the observed wetting in 50 of 59 pairs, and wrongly said 'wets' in 9 and 'does not wet' in 0, while guessing that metals alone are wetted gets 50. No nitride, silica or passivated face was among these. A search of twice the effort from another seed, on 25 random pairs of this sort, ended over 0.1 eV lower for 8 of 129 structures and as much higher for 1 (by at most 1.2 eV, or 11% of that one's binding against free atoms). It found 6 forms that the first hadn't, and missed 3. With a denser mesh (and a metal one layer thicker) or a wider sheet, the binding per atom of 12 clusters of four against free atoms moved by at most 0.09 eV (2%). Heaped less flat moved by at most 0.11 eV (10% of its mean size), but for one case whose new search missed the lowest heap, by 2.0 eV.", "doubts": ["Some of these results are doubtful; see the notes after them."], "energies_eV": {"heaped less flat, for the whole cluster (positive if flat is lower)": {"r²SCAN+rVV10": 0.61, "PBEsol": 0.8}, "binding per atom, against lone adatoms": {"r²SCAN+rVV10": -0.77, "PBEsol": -0.84}, "binding of the last atom, against a lone adatom": {"r²SCAN+rVV10": -1.06, "PBEsol": -1.2}, "energy per atom over the bulk metal": {"r²SCAN+rVV10": 0.4, "PBEsol": 0.33}, "binding per atom, against free atoms": {"r²SCAN+rVV10": 4.48, "PBEsol": 5.49}, "binding against two clusters, of 3 and 2 atoms": {"r²SCAN+rVV10": -1.09, "PBEsol": -1.22}}, "agreement_on_the_sign": {"heaped less flat, for the whole cluster (positive if flat is lower)": "all 2 methods agree", "binding per atom, against lone adatoms": "all 2 methods agree"}, "changes_of_form": ["In RPBE the flat cluster reacted with the surface.", "The methods' values for the flat cluster are of unlike magnetic states, whose atoms' moments sum to 7.7 μB in r²SCAN+rVV10, 0.5 μB in RPBE and 1.9 μB in PBEsol."], "reacted_over_the_lowest_intact_in_r²SCAN+rVV10_eV": -1.26, "structures_in_r²SCAN+rVV10": {"surface_cell_ang": [[10.35, 0.0], [-5.17, 8.96]], "flat": {"shape": "planar", "raised_atoms": 0, "distances_between_neighbours_ang": [2.75, 2.76, 2.76, 3.13, 3.13], "each_atom's_nearest_in_the_slab_ang": ["O 2.02, O 2.03, O 2.11", "O 1.89, O 1.93, O 2.00", "O 2.02, O 2.03, O 2.11", "O 1.89, O 1.93, O 1.99", "O 2.02, O 2.02, O 2.03"], "heights_over_the_clean_slab's_highest_atom_but_H_ang": [1.32, 1.14, 1.32, 1.14, 1.25], "largest_move_of_a_slab_atom_but_H_ang": 0.38, "atoms'_Hirshfeld_moments_muB": [1.7, 1.4, 1.7, 1.4, 1.6], "moment_of_the_cell_muB": 7.8, "work_function_eV": 3.44, "binding_within_the_cluster_lifted_off_and_frozen_eV": 5.31, "binding_of_that_frozen_cluster_to_the_slab_eV": 17.07, "distance_to_its_periodic_image_ang": 5.2, "atoms_from_its_middle_ang": ["Ti -1.43 -0.28 0.09", "Ti -4.14 -1.83 -0.09", "Ti 0.95 1.10 0.09", "Ti 3.65 2.67 -0.09", "Ti 0.96 -1.66 0.01"], "nearest_slab_atoms_ang": ["O 4.50 1.24 -1.00", "O -3.32 -3.28 -1.00", "O 4.42 4.18 -1.02", "O -5.83 -1.74 -1.02", "O 1.86 2.69 -0.96", "O -3.26 -0.26 -0.96", "O -0.80 1.38 -0.89", "O -0.79 -1.88 -0.98", "O 2.02 -0.25 -0.98", "O 1.83 -3.16 -1.04", "Ti 0.14 -0.24 -2.17", "Ti -5.06 -3.29 -2.24", "Ti 5.38 2.74 -2.24", "Ti 2.77 1.21 -2.28", "Ti -2.43 -1.80 -2.28", "Ti 2.67 4.28 -2.22", "Ti -5.04 -0.17 -2.22", "Ti 0.10 -3.33 -2.22", "Ti 2.84 -1.75 -2.22", "Ti 0.12 2.75 -2.19", "Ti -2.44 1.27 -2.19", "N 3.58 2.73 -3.39", "N -4.16 -1.74 -3.39", "N 1.02 -1.76 -3.35"]}, "heaped": {"shape": "three-dimensional", "raised_atoms": 1, "distances_between_neighbours_ang": [2.47, 2.56, 2.58, 2.75, 2.76, 2.79, 3.14], "each_atom's_nearest_in_the_slab_ang": ["O 2.00, O 2.00, O 2.05", "O 1.90, O 1.93, O 1.98", "O 2.02, O 2.05, O 2.18", "O 2.00, O 2.01, O 2.07", "O 3.53"], "heights_over_the_clean_slab's_highest_atom_but_H_ang": [1.3, 1.14, 1.46, 1.32, 3.33], "largest_move_of_a_slab_atom_but_H_ang": 0.28, "bader_charge_e": 4.62, "atoms'_Hirshfeld_moments_muB": [0.2, 1.3, 0.8, 0.5, 1.3], "moment_of_the_cell_muB": 4.2, "work_function_eV": 3.1, "binding_within_the_cluster_lifted_off_and_frozen_eV": 7.56, "binding_of_that_frozen_cluster_to_the_slab_eV": 14.21, "distance_to_its_periodic_image_ang": 5.2, "atoms_from_its_middle_ang": ["Ti -1.76 0.89 -0.41", "Ti 0.68 -3.59 -0.57", "Ti 0.63 -0.48 -0.25", "Ti 0.66 2.27 -0.39", "Ti -0.20 0.90 1.62"], "nearest_slab_atoms_ang": ["O -0.99 -3.60 -1.48", "O 1.58 -5.05 -1.47", "O 1.57 -2.05 -1.43", "O -0.97 -0.60 -1.48", "O -1.01 2.40 -1.49", "O 1.59 0.87 -1.47", "O -3.50 0.90 -1.50", "O 1.54 3.78 -1.50", "Ti -0.17 -5.14 -2.70", "Ti -0.16 -2.09 -2.76", "Ti 2.49 -3.57 -2.70", "Ti -0.12 0.90 -2.80", "Ti -2.76 -0.64 -2.72", "Ti -2.78 2.48 -2.69", "Ti -0.15 3.92 -2.71", "Ti 2.51 2.38 -2.71", "Ti 2.49 -0.62 -2.69", "N 0.72 -3.58 -3.87"]}, "reacted": {"shape": "planar", "distances_between_neighbours_ang": [2.84, 2.93, 2.93, 2.94, 3.4, 3.41], "each_atom's_nearest_in_the_slab_ang": ["O 2.03, O 2.08, O 2.11", "O 1.96, O 1.97, O 2.00", "O 1.96, O 1.97, O 2.00", "O 2.03, O 2.08, O 2.11", "O 1.93, O 1.94, O 1.94"], "heights_over_the_clean_slab's_highest_atom_but_H_ang": [1.45, 1.19, 1.19, 1.45, 1.14], "slab_bonds_parted": {"O–Ti": 3}, "largest_move_of_a_slab_atom_but_H_ang": 2.17, "bader_charge_e": 5.94, "atoms'_Hirshfeld_moments_muB": [2.1, 0.3, 0.3, 2.1, 0.1], "moment_of_the_cell_muB": 5.4, "work_function_eV": 3.33, "distance_to_its_periodic_image_ang": 4.6, "atoms_from_its_middle_ang": ["Ti -2.55 -1.47 0.17", "Ti 0.85 -1.42 -0.10", "Ti 0.85 1.42 -0.10", "Ti -2.55 1.47 0.17", "Ti 3.41 0.00 -0.14"], "nearest_slab_atoms_ang": ["O 1.77 0.00 0.88", "O 4.33 -1.43 -1.08", "O 4.33 1.43 -1.08", "O 1.66 2.94 -1.05", "O 1.66 -2.94 -1.05", "O -0.89 -1.54 -1.08", "O -0.89 1.54 -1.08", "O -3.38 -2.86 -1.06", "O -3.39 2.86 -1.06", "O -3.37 0.00 -1.09", "Ti -2.57 -1.49 -2.42", "Ti -2.57 1.49 -2.42", "Ti 2.56 -1.46 -2.25", "Ti 2.56 1.46 -2.25", "Ti 0.06 0.00 -2.28", "Ti 5.23 0.00 -2.33", "Ti -0.02 -3.06 -2.29", "Ti -0.02 3.06 -2.29", "N 3.47 0.00 -3.47", "N 0.86 -1.51 -3.47", "N 0.86 1.51 -3.47"]}}, "lone_adatom": {"binding_against_the_free_atom_eV": {"r²SCAN+rVV10": 5.25, "RPBE": 5.13, "PBEsol": 6.33}, "in_r²SCAN+rVV10": {"each_atom's_nearest_in_the_slab_ang": ["O 1.90, O 1.90, O 1.90"], "heights_over_the_clean_slab's_highest_atom_but_H_ang": [1.06], "largest_move_of_a_slab_atom_but_H_ang": 0.2, "bader_charge_e": 1.64, "atoms'_Hirshfeld_moments_muB": [0.9], "moment_of_the_cell_muB": 0.8, "work_function_eV": 4.25}}, "free_atom's_unpaired_electrons": {"r²SCAN+rVV10": 4.0, "RPBE": 3.7, "PBEsol": 4.0}, "bulk_metal_cohesive_energy_eV": {"r²SCAN+rVV10": 4.88, "RPBE": 4.81, "PBEsol": 5.82}, "clean_slab_in_r²SCAN+rVV10": {"work_function_eV": 5.64}, "other_runs": "Those of the lone adatom, the clean slab and the other references are in this pair's record of two atoms, and each smaller cluster's in its own.", "notes_on_the_results": {"doubts": ["With 4 and 5 Ti a reacted structure lies lower in r²SCAN+rVV10, so the intact ones that the energies use are only metastable."]}, "run_times": ["relaxations with a learned potential, and not DFT, 5 runs (113 atoms): 1 to 20 s each on one shared H100.", "search for a cluster's structures on the learned potential PET-MAD-S v1.6.0 (113 atoms): 395 s on 8 vCPUs (AMD EPYC).", "search for a cluster's structures on the learned potential PET-OMat-S v1.0.0 (113 atoms): 360 s on 8 vCPUs (AMD EPYC).", "r²SCAN+rVV10 points of a first look at a cluster, in the DFT code, 10 runs (113 atoms): 119 to 1,292 s each on 16 vCPUs (AMD EPYC, Intel Xeon, Intel Xeon Platinum 8259CL).", "r²SCAN+rVV10 points of a first look at a cluster (first steps chosen on PET-OMat-S v1.0.0, corrected to them), in the DFT code, 5 runs (113 atoms): 161 to 531 s each on 16 vCPUs (AMD EPYC, Intel Xeon).", "r²SCAN+rVV10 points of a first look at a cluster (first steps chosen on PET-MAD-S v1.6.0, corrected to them), in the DFT code, 8 runs (113 atoms): 180 to 992 s each on 16 vCPUs (AMD EPYC, Intel Xeon, Intel Xeon 6975P-C).", "r²SCAN+rVV10 points that relax a cluster (first steps chosen on PET-OMat-S v1.0.0, corrected to them), in the DFT code, 2 runs (113 atoms): 107 to 141 s each on 16 vCPUs (AMD EPYC, Intel Xeon 6975P-C).", "r²SCAN+rVV10 points that relax a cluster (first steps chosen on PET-MAD-S v1.6.0, corrected to them), in the DFT code, 3 runs (113 atoms): 386 to 1,114 s each on 16 vCPUs (AMD EPYC, Intel Xeon, Intel Xeon 6975P-C).", "r²SCAN+rVV10 points that relax a cluster, in the DFT code, 3 runs (113 atoms): 470 to 2,116 s each on 16 vCPUs (AMD EPYC, Intel Xeon).", "r²SCAN+rVV10 points that relax a cluster, with the search for lower states (first steps chosen on PET-OMat-S v1.0.0, corrected to them), in the DFT code (113 atoms): 6,370 s on 32 vCPUs (Intel Xeon).", "r²SCAN+rVV10 points that relax a cluster, with the search for lower states, in the DFT code, 3 runs (113 atoms): 991 to 2,918 s each on 32 vCPUs (AMD EPYC, AMD EPYC 9755, Intel Xeon).", "RPBE points that relax a cluster, with the search for lower states (first steps chosen on PET-OMat-S v1.0.0, corrected to them), in the DFT code (113 atoms): 6,168 s on 32 vCPUs (Intel Xeon).", "RPBE points that relax a cluster, with the search for lower states, in the DFT code, 2 runs (113 atoms): 1,256 to 2,118 s each on 32 vCPUs (AMD EPYC 9755).", "PBEsol points that relax a cluster, with the search for lower states (first steps chosen on PET-OMat-S v1.0.0, corrected to them), in the DFT code (113 atoms): 1,664 s on 32 vCPUs (AMD EPYC 9755).", "r²SCAN+rVV10 single points of a cluster lifted off its slab, with the search for lower states, in the DFT code, 2 runs (5 atoms): 1,534 to 3,014 s each on 8 vCPUs (AMD EPYC, Intel Xeon).", "PBEsol points that relax a cluster, with the search for lower states, in the DFT code (113 atoms): 1,975 s on 32 vCPUs (Intel Xeon)."]}